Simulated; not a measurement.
{"reaction": "GeH3F + HF → GeH2F2 + H2", "what": "Protolysis in the gas: the F of HF takes the place of H on Ge, and that leaves with its H.", "about": "One reaction of two uncharged molecules in the gas. The first is a precursor for atomic layer or chemical vapour deposition, a fragment of one or the product of its earlier exchanges, and the other a co-reactant, etchant, by-product or radical that it may meet. Such reactions run where doses overlap, and are only analogues of those on a surface. The reaction was listed by rule, so the same pair may react faster in another way, and its molecules may never have been made. Each is taken as a monomer, though some, such as BH3 and many of Al's, dimerise. Formulas show which atoms are joined, and no multiple bonds.", "method": {"program": "PySCF 2.15.1, in Gaussian basis sets with density fitting. Elements beyond Kr have scalar-relativistic core potentials, and lighter ones no relativity.", "search": "The learned potential OrbMol-v2 searched each molecule's shapes, conformers and spins. It sought the path from random guesses with the bonds half made, and by drawing the free molecules together, and followed each saddle down on both sides. Isomers of one complex are taken to interconvert freely.", "structures": "The lowest few forms of each molecule and the lowest path's saddles were relaxed in ωB97X-D3(BJ), in def2-TZVP with def2-SVP on C and H. So were that path's intermediates, and the reactants' complex and the deepest one where the potential binds them by over 34 kJ/mol, in one whole spin. That functional also gave the harmonic vibrations (by finite differences), the dipoles, the Mayer bond orders and the Hirshfeld charges, whose free atoms are spherical, spin-restricted Hartree–Fock ones.", "energies": "Single points on those structures in def2-TZVPD, with no counterpoise correction. ωB97M-V is the main method, and each molecule has the spin that is lowest in it. Open shells are unrestricted, and so is a singlet saddle, pair's complex or molecule with a partly filled d shell, where ωB97X-D3(BJ) finds that lower. Those states were tested for stability only in that functional, from which the others start. The d⁰ molecules of Cr, Ru and Os were tested too, unless a doubt says otherwise, but are taken as open shells only where all four functionals prefer that by 8 kJ/mol or more, since exact exchange favours it. Other singlet molecules are restricted and untested. r²SCAN has no exact exchange, and usually puts barriers too low. Spin–orbit coupling is left out, but for the levels of free O, OH and halogen atoms, which are from separate first-order PBE0 runs in our DFT code.", "CCSD(T)": "On restricted Hartree–Fock orbitals with a frozen core, in def2-TZVPP, plus MP2's change on going to def2-QZVPP. It isn't extrapolated to a complete basis. Transition metals' outer s and p shells, and the d shells of Ga to Br and In to I, are correlated in these valence bases with no counterpoise correction, which overbinds their saddles and complexes (by up to 26 kJ/mol, or 39%, in a few tests in MP2).", "thermal_terms": "Ideal gases at 1 bar, of rigid rotors with unscaled harmonic vibrations, each in one conformer. The entropy of modes under about 100 cm⁻¹ is damped by Grimme's formula. All the methods share these terms.", "rates": "Transition-state theory from the free reactants over each saddle, with Eckart's tunnelling. That is in series with their meeting, as hard spheres 5 Å across, and with the products' parting, by detailed balance with such a meeting (or for a single product, with its falling apart at kT/h). They're forward rates, in the limit of high pressure, with any complex in a steady state. An error of 10 kJ/mol changes one eightfold at 300 °C. The shared entropies' error can be tenfold too, and isn't in the spread."}, "known_errors": ["Against measurements on small molecules, ωB97M-V missed three of our five marks. Its reaction enthalpies are off by 7 kJ/mol on average (8%) in 27 cases with no transition metal, which passed, and by 20 (24%) in 14 with one, which missed. Its 16 rates of abstraction are off threefold on average, which passed. Its 12 other rates are off twentyfold, and their changes between like cases by 106%, which missed. The worst are its only two of transition metals: Ti(NMe2)4 with NH3 is ten million times too slow, for no known reason, and Fe(CO)4 with H2, which changes spin, 20,000 times too fast. Its 20 activation energies are off by 7 kJ/mol (42%), which missed. In that order CCSD(T), which lacks that Ti case, is off by 6%, 16%, elevenfold, eightfold and 21%. Four more cases have no calculated rate. Nearly all the rates are of silanes and germanes, and none is of Mo, W, Ru, Rh or Ir, nor of an exchange between centres, a silylation, an addition to an oxo or a transfer of O.", "In 47 random cases with a rate, most of them small, a separate search from other random starts gave one over ten times higher in 1 (2%), by 300,000 times, and over ten times lower in 2.", "DFT refines only the potential's lowest saddle for a stage, unless that fails. "], "molecules": {"GeH3F": {"spin": "singlet", "reacting_bonds": ["Ge–H 1.53 Å, order 0.95"], "charges_e": ["Ge +0.41"], "dipole_D": 2.18, "symmetry_number": 3}, "HF": {"spin": "singlet", "reacting_bonds": ["H–F 0.93 Å, order 0.97"], "dipole_D": 1.9, "symmetry_number": 1}, "GeH2F2": {"spin": "singlet", "reacting_bonds": ["Ge–F 1.73 Å, order 0.97"], "charges_e": ["Ge +0.55"], "dipole_D": 2.64, "symmetry_number": 2}, "H2": {"spin": "singlet", "reacting_bonds": ["H–H 0.76 Å, order 1.00"], "dipole_D": 0.0, "symmetry_number": 2}}, "reaction_enthalpy_at_298_K_kJ_mol": {"ωB97M-V": -60.3, "PW6B95-D3(BJ)": -61.3, "PBE0-D3(BJ)": -53.6, "r²SCAN-D4": -68.1, "CCSD(T)": -57.8, "range": "14.5 kJ/mol, 24% of their mean size", "signs": "agree"}, "of_which_zero_point_kJ_mol": -11.0, "reaction_entropy_at_298_K_J_mol_K": -17.7, "ωB97M-V_reaction_free_energy_at_1_bar_kJ_mol": {"100 °C": -53.8, "200 °C": -52.3, "300 °C": -51.1, "400 °C": -49.9}, "paths": [{"whole_spin": "singlet", "tries": 192, "path": "The lowest found. A lower one may exist.", "stages": [{"saddle_between": "the reactants' complex and the products' complex, by descents in DFT", "imaginary_mode_cm-1": "1087i", "enthalpy_over_the_free_reactants_at_298_K_kJ_mol": {"ωB97M-V": 123.6, "PW6B95-D3(BJ)": 122.0, "PBE0-D3(BJ)": 118.1, "r²SCAN-D4": 105.3, "CCSD(T)": 137.5, "range": "32.2 kJ/mol, 27% of their mean size", "signs": "agree"}, "of_which_zero_point_kJ_mol": -0.1, "entropy_at_298_K_J_mol_K": -129.7, "parting": ["Ge–H 1.80 Å, order 0.44", "H–F 1.27 Å, order 0.30"], "forming": ["Ge–F 2.03 Å, order 0.46", "H–H 0.94 Å, order 0.50"], "other_bonds_between_the_two": ["Ge–H 1.86 Å, order 0.19"], "charge_on_the_first_reactants_atoms_e": 0.15, "structure_Å": "F 0.00 0.00 0.00; Ge 1.25 0.80 0.94; H 1.27 2.20 0.33; H 2.38 -0.21 0.90; H 0.04 0.56 2.25; F 1.89 1.52 2.73; H 0.74 0.99 2.72"}]}], "rates": {"°C": [100, 200, 300, 400], "log10_rate_constant_cm3_per_molecule_and_s": {"ωB97M-V": [-30.1, -26.4, -24.0, -22.2], "PW6B95-D3(BJ)": [-29.9, -26.3, -23.8, -22.1], "PBE0-D3(BJ)": [-29.4, -25.8, -23.5, -21.8], "r²SCAN-D4": [-27.6, -24.4, -22.3, -20.8], "CCSD(T)": [-32.1, -28.0, -25.3, -23.3], "range": [4.5, 3.6, 3.0, 2.5]}, "ωB97M-V_log10_chance_per_collision": [-20.9, -17.2, -14.8, -13.1], "ωB97M-V_limited_at_300_°C_by": "a saddle", "ωB97M-V_tunnelling_factor_at_the_highest_saddle": [2.4, 1.7, 1.4, 1.3]}, "run_times": ["search over shapes, conformers and spins, with the learned potential OrbMol-v2, 4 runs (2 to 5 atoms): 12 to 13 s each on 4 vCPUs (AMD EPYC, Intel Xeon).", "ωB97X-D3(BJ) relaxations and vibrations, and single points in four functionals, in PySCF, 4 runs (2 to 5 atoms): 8 to 66 s each on 4 vCPUs (AMD EPYC, Intel Xeon).", "search for a reaction's path, with the learned potential OrbMol-v2, 2 runs (7 atoms): 102 to 154 s each on 16 vCPUs (AMD EPYC, Intel Xeon).", "ωB97X-D3(BJ) saddle search and vibrations, and single points in four functionals, in PySCF (7 atoms): 273 s on 4 vCPUs (AMD EPYC).", "CCSD(T) in a triple-zeta basis, and MP2 in that and a quadruple-zeta one, in PySCF (7 atoms): 60 s on 8 vCPUs (AMD EPYC).", "CCSD(T) in a triple-zeta basis, and MP2 in that and a quadruple-zeta one, in PySCF, 4 runs (2 to 5 atoms): 4 to 74 s each on 4 vCPUs (AMD EPYC, Intel Xeon)."]}